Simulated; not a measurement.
{"formula": "Ba6ZnGa3", "space_group": "P2_1/m", "property": "magnetic ground state among collinear orders", "method": {"name": "r²SCAN", "program": "dft", "known_error": "On metals with no moment on V to Ni or in an f shell in our tests, it told rightly whether a magnet has a net moment or is an antiferromagnet in 4 of 7, gave moments to 7 of 18 that have no magnetic order, and made weak magnets' moments several times too large. Its competing phases and elements may have used any of our builds. Put on one zero, their energies agreed within 0.13 meV per atom in nine of ten, but about one magnetic run in fifty ended in another state."}, "caution": "Some of these results are doubtful; see the notes after them.", "values": {"magnetic_order": "none", "kind_of_order_is_decided_in_this_method": false, "net_moment_μB_per_formula_unit": 0.0}, "structure": {"cell": {"a": 10.214, "b": 5.726, "c": 13.646, "beta": 112.65}, "sites": [["Ba", "2e", 0.0306, 0.25, 0.4139], ["Ba", "2e", 0.236, 0.25, 0.9883], ["Ba", "2e", 0.3846, 0.25, 0.369], ["Ba", "2e", 0.3569, 0.25, 0.6465], ["Ba", "2e", 0.6709, 0.25, 0.1714], ["Ba", "2e", 0.8316, 0.25, 0.8384], ["Zn", "2e", 0.5329, 0.25, 0.9079], ["Ga", "2e", 0.0493, 0.25, 0.7104], ["Ga", "2e", 0.7483, 0.25, 0.5397], ["Ga", "2e", 0.9966, 0.25, 0.1501]], "relaxed_in": "r²SCAN", "starting_structure": "a guess, made by putting other elements into a known structure and scaling its cell"}, "ground_state": {"method": "r²SCAN", "program": "dft", "energy_above_hull_meV_per_atom": 93}, "notes_on_the_results": {"notes": ["A second start reached a lower form with another magnetic state, so the kind of order isn't decided.", "Started from a learned potential's guess instead, DFT relaxes the crystal into another form, with space group P2_1/m and 41.81 Å³ per atom, which is 21 meV per atom lower, and which the energy above the hull doesn't count. That form is antiferromagnetic, with moments of up to 0.22 μB within atomic spheres.", "No moments survive from a start with parallel spins."]}}